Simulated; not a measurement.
{"subject": "Diffusion of Ge along the coincidence interface of Rh(111) with Ti-terminated TiN(111)", "series": ["Solutes and the host's own atoms diffusing along the coincidence interface of Rh(111) with Ti-terminated TiN(111), in which the moving element changes", "Diffusion of Ge along interfaces of Rh (fcc), in which the liner or cap changes"], "method": "Plane-wave PAW r²SCAN, at a cutoff of 510 eV, with no spin–orbit coupling, zero-point energy, tunnelling or entropy. The periodic cell has 187 sites and one defect, 10.7 Å from its images. Its size is fixed, as are the atoms at its second interface, 13.2 Å away through the Rh and 9.4 Å on the other side. The perfect crystal's cell has 108 sites, and meshes that are about as dense. A learned potential proposed the defect's forms and the hops between them, some of several atoms at once, from 4.5 Å into the Rh, where heights are negative, to 1.0 Å beyond the interface. The guest wasn't tried on the sites of the TiN or inside that, where it may lie lower. An optimiser of ours then relaxed on r²SCAN's forces the forms that might be lowest, and the forms and saddles of the lowest routes, aiming at 0.03 eV/Å, on 4 k-points and with a Gaussian smearing of 0.25 eV. Those runs had no spin. It passed by those of the host's hops that the potential, corrected by the case's DFT results, put about 0.3 eV or more under their route's top. Hops in which atoms pass from site to site in a ring round the cell were left out. Each relaxed hop was traced from end to end, in steps that move no atom by more than about 1 Å, so a short one may have no points but its ends and its top. No frequencies were calculated. Each energy is a single point on 25 k-points, with a search for lower electronic states, extrapolated from a smearing of 0.15 eV. There the program solves a few k-points and interpolates to the rest, and the search's trials take a coarser mesh. The other methods are such single points on r²SCAN's deciding structures, on 25 k-points, scaled to their own volume of Rh: PBEsol (480 eV, lengths × 0.9943) and RPBE (480 eV, lengths × 1.0142). Lengths, charges and moments are r²SCAN's. A route is a chain of hops that carries Ge on without end, at least partly along the named direction, and its migration barrier is its highest point over that defect's lowest form. A guest and its vacancy or extra atom travel together, within about half the cell's width, so routes on which they part are left out. Each activation energy counts from the lowest state in its own cell, so where the interface binds the mover it can have a higher one than the crystal and still carry more. An activation energy adds the cost of forming that defect from the lowest state of Ge in the same cell, with the host's atoms taken from or given to the perfect crystal.", "known_errors": "In random cases without a gap, a second search, twice as hard and on another potential, changed the easiest direction's value by 0.03 eV on average (2% of the mean value), and by over 0.1 eV in 4 of 32, and the other direction's by 0.02 eV on average (1% of the mean value), and by over 0.1 eV in 3 of 32. In tests, mostly of metals' grain boundaries, a new search in a cell of about twice the area changed the easiest direction's value by 0.15 eV on average (8% of the mean value), and by over 0.1 eV in 7 of 12, and the other direction's by 0.13 eV on average (6% of the mean value), and by over 0.1 eV in 3 of 11. One ordered boundary or interface at 0 K isn't a real one, which is more disordered and has many routes.", "lab_check": "This sort missed its lab check, of activation energies along wires' interfaces. Differences between liners or caps were off by 0.39 eV, or 128% of their measured size. Real liners and caps are often amorphous, and ours are crystals.", "clean_interface": {"method": "r²SCAN", "surface_cells_of_wire_and_partner": [16, 13], "angle_between_their_shortest_lattice_vectors_deg": 13.9, "wire_strain_percent": 0, "partner_principal_strains_percent": [-0.4, -0.4], "wire_thickness_A": 13.2, "partner_thickness_A": 9.4, "wire_atoms_in_a_full_layer": 16, "wire_atoms_added_at_the_interface": 0, "wires_outer_layers": [{"atoms": 16, "spacing_from_the_partners_first_layer_A": 2.15}], "pairs_across_the_interface": {"Rh-N": {"shortest_A": 3.32}, "Rh-Ti": {"shortest_A": 2.34, "within_3.62_A": {"pairs_per_nm2": 54.0, "mean_A": 2.91}}}, "work_of_separation_J_m2": 5.56, "work_of_parting_one_layer_within_the_wire_J_m2": 3.4, "found_by": "learned potentials' searches over translations and the number of the wire's atoms, with the lowest forms relaxed in r²SCAN. The orientation and termination were chosen, and the interface was kept sharp."}, "doubts": ["Some of these results are doubtful; see the notes after them."], "in_the_perfect_crystal": [{"defect": "Ge on a site", "searched": {"PET-MAD": {"starts": 5, "forms": 1}, "r²SCAN": {"forms": 1}}, "forms": [{"form": "A", "Ge": {"neighbours_A": {"Rh": [2.68, 2.68, 2.68, 2.68, 2.68, 2.68, 2.68, 2.68, 2.68, 2.68, 2.68, 2.69]}, "next_atom_beyond_those_A": 3.8, "Voronoi_volume_A3": 13.7, "from_the_nearest_Rh_site_A": 0.0, "Bader_charge_e": 0.46}, "over_the_lowest_form_eV": {"r²SCAN": 0.0}}], "lowest_form_over_the_lowest_state_of_Ge_here_eV": {"r²SCAN": 0.0, "PBEsol": 0.0, "RPBE": 0.0}}, {"defect": "Ge in place of Rh, with one Rh vacancy", "searched": {"PET-MAD": {"starts": 20, "forms": 5, "paths": 13}, "r²SCAN": {"forms": 1, "paths": 2}}, "forms": [{"form": "A", "Ge": {"neighbours_A": {"Rh": [2.61, 2.61, 2.61, 2.61, 2.68, 2.68, 2.74, 2.74, 2.74, 2.74, 2.78]}, "next_atom_beyond_those_A": 3.7, "Voronoi_volume_A3": 14.8, "from_the_nearest_Rh_site_A": 0.11, "Bader_charge_e": 0.45}, "emptiest_Rh_site_before_it_was_emptied": {"neighbours_A": {"Rh": [2.69, 2.69, 2.69, 2.69, 2.69, 2.69, 2.69, 2.69, 2.69, 2.69, 2.69, 2.69]}, "next_atom_beyond_those_A": 3.8, "Voronoi_volume_A3": 13.7}, "nearest_atom_to_that_site_now_A": 2.58, "Ge_to_that_A": 2.58, "over_the_lowest_form_eV": {"r²SCAN": 0.0}}], "lowest_form_over_the_lowest_state_of_Ge_here_eV": {"r²SCAN": 1.6, "PBEsol": 1.82, "RPBE": 1.49}, "main_hops": [{"hop": 1, "between_forms": ["A", "A"], "atoms_that_move_A": [["Ge", 2.47]], "Ge_at_the_top": {"neighbours_A": {"Rh": [2.38, 2.38, 2.38, 2.38]}, "next_atom_beyond_those_A": 2.97, "Voronoi_volume_A3": 16.8, "Bader_charge_e": 0.61}, "top_over_its_two_ends_eV": {"r²SCAN": [0.44, 0.44]}, "top_over_the_lowest_form_eV": {"r²SCAN": 0.44}}, {"hop": 2, "between_forms": ["A", "A"], "atoms_that_move_A": [["Rh", 2.61]], "Rh_at_the_top": {"neighbours_A": {"Ge": [2.36], "Rh": [2.46, 2.48, 2.62, 2.77, 2.77]}, "next_atom_beyond_those_A": 3.12, "Voronoi_volume_A3": 17.3, "Bader_charge_e": -0.04}, "top_over_its_two_ends_eV": {"r²SCAN": [1.48, 1.48]}, "top_over_the_lowest_form_eV": {"r²SCAN": 1.48}}], "lowest_route_in_any_direction": {"hops_in_a_repeat": 4, "repeat_A": 2.69, "highest_hop": 2, "migration_barrier_eV": {"r²SCAN": 1.48, "PBEsol": 1.63, "RPBE": 1.37}}}, {"defect": "Ge as an interstitial, or on a site beside an interstitial Rh atom", "not_calculated": "The learned potential put this defect's forms, and any routes that it found, over 1 eV above another's."}], "at_the_interface": [{"defect": "Ge on a site", "searched": {"PET-MAD": {"starts": 28, "forms": 12}, "r²SCAN": {"forms": 6}}, "forms": [{"form": "A", "Ge": {"height_A": -3.33, "neighbours_A": {"Rh": [2.65, 2.66, 2.67, 2.67, 2.68, 2.69, 2.7, 2.7, 2.71, 2.72, 2.79, 2.82]}, "next_atom_beyond_those_A": 3.79, "Voronoi_volume_A3": 14.0, "from_the_nearest_Rh_site_A": 0.01, "Bader_charge_e": 0.4}, "over_the_lowest_form_eV": {"r²SCAN": 0.0}}, {"form": "B", "Ge": {"height_A": -3.3, "neighbours_A": {"Rh": [2.64, 2.66, 2.67, 2.69, 2.69, 2.7, 2.71, 2.71, 2.73, 2.74, 2.79, 2.8]}, "next_atom_beyond_those_A": 3.74, "Voronoi_volume_A3": 14.1, "from_the_nearest_Rh_site_A": 0.02, "Bader_charge_e": 0.4}, "over_the_lowest_form_eV": {"r²SCAN": 0.02}}, {"form": "C", "Ge": {"height_A": -3.29, "neighbours_A": {"Rh": [2.65, 2.67, 2.68, 2.68, 2.7, 2.7, 2.74, 2.74, 2.75, 2.75, 2.75, 2.8]}, "next_atom_beyond_those_A": 3.78, "Voronoi_volume_A3": 14.1, "from_the_nearest_Rh_site_A": 0.03, "Bader_charge_e": 0.38}, "over_the_lowest_form_eV": {"r²SCAN": 0.03}}], "lowest_form_over_the_lowest_state_of_Ge_here_eV": {"r²SCAN": 0.0, "PBEsol": 0.0, "RPBE": 0.0}}, {"defect": "Ge in place of Rh, with one Rh vacancy", "searched": {"PET-MAD": {"starts": 292, "forms": 276, "paths": 661}, "r²SCAN": {"forms": 19, "paths": 12, "further_tops_looked_at": 19}}, "forms": [{"form": "A", "Ge": {"height_A": -3.3, "neighbours_A": {"Rh": [2.62, 2.62, 2.66, 2.66, 2.69, 2.69, 2.7, 2.72, 2.72, 2.73, 2.78]}, "next_atom_beyond_those_A": 3.66, "Voronoi_volume_A3": 14.8, "from_the_nearest_Rh_site_A": 0.06, "Bader_charge_e": 0.39}, "emptiest_Rh_site_before_it_was_emptied": {"height_A": -1.18, "neighbours_A": {"Ti": [2.34], "Rh": [2.65, 2.65, 2.65, 2.66, 2.68, 2.69, 2.7, 2.71, 2.73]}, "next_atom_beyond_those_A": 3.4, "Voronoi_volume_A3": 14.0}, "nearest_atom_to_that_site_now_A": 2.14, "Ge_to_that_A": 2.68, "over_the_lowest_form_eV": {"r²SCAN": 0.0}}, {"form": "B", "Ge": {"height_A": -3.41, "neighbours_A": {"Rh": [2.54, 2.59, 2.61, 2.63, 2.63, 2.7, 2.71, 2.71, 2.76, 2.79, 2.84]}, "next_atom_beyond_those_A": 3.72, "Voronoi_volume_A3": 14.5, "from_the_nearest_Rh_site_A": 0.09, "Bader_charge_e": 0.41}, "emptiest_Rh_site_before_it_was_emptied": {"height_A": -3.38, "neighbours_A": {"Rh": [2.65, 2.65, 2.65, 2.68, 2.68, 2.68, 2.69, 2.69, 2.69, 2.71, 2.71, 2.71]}, "next_atom_beyond_those_A": 3.77, "Voronoi_volume_A3": 13.7}, "nearest_atom_to_that_site_now_A": 2.47, "Ge_to_that_A": 2.72, "over_the_lowest_form_eV": {"r²SCAN": 0.09}}, {"form": "C", "Ge": {"height_A": -3.33, "neighbours_A": {"Rh": [2.62, 2.66, 2.67, 2.68, 2.68, 2.68, 2.69, 2.69, 2.7, 2.81, 2.82]}, "next_atom_beyond_those_A": 3.74, "Voronoi_volume_A3": 15.0, "from_the_nearest_Rh_site_A": 0.07, "Bader_charge_e": 0.38}, "emptiest_Rh_site_before_it_was_emptied": {"height_A": -3.34, "neighbours_A": {"Rh": [2.66, 2.67, 2.67, 2.68, 2.69, 2.69, 2.69, 2.7, 2.71, 2.72, 2.73, 2.74]}, "next_atom_beyond_those_A": 3.73, "Voronoi_volume_A3": 13.9}, "nearest_atom_to_that_site_now_A": 2.58, "Ge_to_that_A": 2.6, "over_the_lowest_form_eV": {"r²SCAN": 0.19}}, {"form": "D", "Ge": {"height_A": -3.36, "neighbours_A": {"Rh": [2.57, 2.64, 2.67, 2.69, 2.7, 2.71, 2.71, 2.72, 2.74, 2.74, 2.75]}, "next_atom_beyond_those_A": 3.69, "Voronoi_volume_A3": 15.0, "from_the_nearest_Rh_site_A": 0.05, "Bader_charge_e": 0.39}, "emptiest_Rh_site_before_it_was_emptied": {"height_A": -3.33, "neighbours_A": {"Rh": [2.66, 2.67, 2.67, 2.67, 2.67, 2.69, 2.69, 2.69, 2.7, 2.73, 2.77, 2.79]}, "next_atom_beyond_those_A": 3.79, "Voronoi_volume_A3": 13.9}, "nearest_atom_to_that_site_now_A": 2.61, "Ge_to_that_A": 2.62, "over_the_lowest_form_eV": {"r²SCAN": 0.28}}, {"form": "E", "Ge": {"height_A": -3.35, "neighbours_A": {"Rh": [2.61, 2.62, 2.63, 2.64, 2.65, 2.68, 2.71, 2.71, 2.72, 2.73, 2.76]}, "next_atom_beyond_those_A": 3.71, "Voronoi_volume_A3": 14.4, "from_the_nearest_Rh_site_A": 0.1, "Bader_charge_e": 0.4}, "emptiest_Rh_site_before_it_was_emptied": {"height_A": -1.06, "neighbours_A": {"Ti": [2.47, 2.78], "Rh": [2.62, 2.66, 2.68, 2.71, 2.72, 2.73, 2.74, 2.77, 2.8]}, "next_atom_beyond_those_A": 3.13, "Voronoi_volume_A3": 14.2}, "nearest_atom_to_that_site_now_A": 2.38, "Ge_to_that_A": 2.72, "over_the_lowest_form_eV": {"r²SCAN": 0.57}}], "lowest_form_over_the_lowest_state_of_Ge_here_eV": {"r²SCAN": 1.27, "PBEsol": 1.34, "RPBE": 1.2}, "main_hops": [{"hop": 1, "between_forms": ["C", "D"], "atoms_that_move_A": [["Ge", 2.56]], "Ge_at_the_top": {"height_A": -3.29, "neighbours_A": {"Rh": [2.39, 2.4, 2.43, 2.45]}, "next_atom_beyond_those_A": 2.86, "Voronoi_volume_A3": 17.1, "Bader_charge_e": 0.54}, "top_over_its_two_ends_eV": {"r²SCAN": [0.57, 0.47]}, "top_over_the_lowest_form_eV": {"r²SCAN": 0.75}}, {"hop": 2, "between_forms": ["one that isn't listed", "one that isn't listed"], "atoms_that_move_A": [["Rh", 2.65]], "Rh_at_the_top": {"height_A": -3.33, "neighbours_A": {"Ge": [2.37], "Rh": [2.51, 2.55, 2.64, 2.81, 2.81]}, "next_atom_beyond_those_A": 3.06, "Voronoi_volume_A3": 17.8, "Bader_charge_e": -0.07}, "top_over_the_lowest_form_eV": {"r²SCAN": 1.45}}, {"hop": 3, "between_forms": ["one that isn't listed", "one that isn't listed"], "atoms_that_move_A": [["Rh", 2.58]], "Rh_at_the_top": {"height_A": -3.21, "neighbours_A": {"Ge": [2.37], "Rh": [2.47, 2.57, 2.66, 2.79, 2.85]}, "next_atom_beyond_those_A": 3.16, "Voronoi_volume_A3": 17.9, "Bader_charge_e": -0.07}, "top_over_the_lowest_form_eV": {"r²SCAN": 1.5}}, {"hop": 4, "between_forms": ["one that isn't listed", "one that isn't listed"], "atoms_that_move_A": [["Rh", 2.78]], "Rh_at_the_top": {"height_A": -2.35, "neighbours_A": {"Ge": [2.4], "Rh": [2.51, 2.52, 2.64, 2.79, 2.87, 2.88, 2.96]}, "next_atom_beyond_those_A": 3.33, "Voronoi_volume_A3": 17.2, "Bader_charge_e": -0.12}, "top_over_the_lowest_form_eV": {"r²SCAN": 1.51}}, {"hop": 5, "between_forms": ["D", "E"], "atoms_that_move_A": [["Rh", 2.56]], "Rh_at_the_top": {"height_A": -2.32, "neighbours_A": {"Ge": [2.39], "Rh": [2.52, 2.56, 2.64, 2.75, 2.82, 3.06]}, "next_atom_beyond_those_A": 3.17, "Voronoi_volume_A3": 17.5, "Bader_charge_e": -0.12}, "top_over_its_two_ends_eV": {"r²SCAN": [1.25, 0.96]}, "top_over_the_lowest_form_eV": {"r²SCAN": 1.53}}], "lowest_route_along_[-101]": {"hops_in_a_repeat": 23, "repeat_A": {"[-101]": 10.75, "[1-21]": 0.0}, "highest_hop": 5, "migration_barrier_eV": {"r²SCAN": 1.53, "PBEsol": 1.74, "RPBE": 1.41}}, "lowest_route_along_[1-21]": {"hops_in_a_repeat": 23, "repeat_A": {"[-101]": 5.37, "[1-21]": 9.31}, "highest_hop": 5, "migration_barrier_eV": {"r²SCAN": 1.53, "PBEsol": 1.74, "RPBE": 1.41}}}, {"defect": "Ge as an interstitial, or on a site beside an interstitial Rh atom", "not_calculated": "The learned potential put this defect's forms, and any routes that it found, over 1 eV above another's."}], "result": {"in the perfect crystal": {"carried_in_r²SCAN_by": "Ge in place of Rh, with one Rh vacancy", "activation_energy_eV": {"r²SCAN": 3.08, "PBEsol": 3.45, "RPBE": 2.86}}, "along [-101]": {"carried_in_r²SCAN_by": "Ge in place of Rh, with one Rh vacancy", "activation_energy_eV": {"r²SCAN": 2.8, "PBEsol": 3.08, "RPBE": 2.61}}, "along [1-21]": {"carried_in_r²SCAN_by": "Ge in place of Rh, with one Rh vacancy", "activation_energy_eV": {"r²SCAN": 2.8, "PBEsol": 3.08, "RPBE": 2.61}}, "segregation_energy_eV_negative_if_bound": {"r²SCAN": -0.09, "PBEsol": -0.11, "RPBE": -0.1}, "easiest_top_over_the_lowest_state_in_the_perfect_crystal_eV": {"r²SCAN": 2.72, "PBEsol": 2.97, "RPBE": 2.51}, "easiest_direction_less_the_perfect_crystal_eV": {"r²SCAN": -0.28, "PBEsol": -0.37, "RPBE": -0.25}, "agreement": "The methods agree on the sign. In r²SCAN, PBEsol and RPBE the activation energy is lower along the interface. They span 0.12 eV, or 32% of the largest.", "with_the_segregation_energy_counted": {"about": "That difference plus the segregation energy is the change in the activation energy of the flux of Ge, while it's dilute and in equilibrium with the perfect crystal. A strongly bound one soon fills its sites, and then gains less.", "easiest_direction_less_the_perfect_crystal_eV": {"r²SCAN": -0.36, "PBEsol": -0.48, "RPBE": -0.35}, "agreement": "The methods agree on the sign. In r²SCAN, PBEsol and RPBE that flux has a lower activation energy along the interface. They span 0.13 eV, or 27% of the largest."}, "log10_rates": {"about": "The common logarithm of (kT/h) exp(−E/kT), per second, with that activation energy as E. The prefactor is assumed, and entropies and correlation are left out, so it may be off by a few powers of ten.", "at_100_C": {"easiest direction": {"r²SCAN": -24.9, "PBEsol": -28.7, "RPBE": -22.4, "spread": 6.3}, "perfect crystal": {"r²SCAN": -28.7, "PBEsol": -33.7, "RPBE": -25.7, "spread": 8.0}}, "at_400_C": {"easiest direction": {"r²SCAN": -7.8, "PBEsol": -9.9, "RPBE": -6.4, "spread": 3.5}, "perfect crystal": {"r²SCAN": -9.9, "PBEsol": -12.7, "RPBE": -8.3, "spread": 4.4}}}}, "structures": {"of": "Ge in place of Rh, with one Rh vacancy, at the interface, relaxed in r²SCAN", "cell_A": [[10.7495, 0.0, 0.0], [-5.3747, 9.3093, 0.0], [5.3747, -3.1031, 22.6404]], "interface_at_z_A": 11.32, "symbols": "N N N N N N N N N N N N N Ti Ti Ti Ti Ti Ti Ti Ti Ti Ti Ti Ti Ti Rh Rh Rh Rh Rh Rh Rh Rh Rh Rh Rh Rh Rh Rh Rh Rh Ti Ti Ti Ti Ti Ti Ti Ti Ti Ti Ti Ti Ti N N N N N N N N N N N N N Ti Ti Ti Ti Ti Ti Ti Ti Ti Ti Ti Ti Ti N N N N N N N N N N N N N Ti Ti Ti Ti Ti Ti Ti Ti Ti Ti Ti Ti Ti Rh Rh Rh Rh Rh Rh Rh Rh Rh Rh Rh Rh Rh Rh Rh Rh Rh Rh Rh Rh Rh Rh Rh Rh Rh Rh Rh Rh Rh Rh Rh Rh Rh Rh Rh Rh Rh Rh Rh Rh Rh Rh Rh Rh Rh Rh Rh Rh Rh Rh Rh Rh Rh Rh Rh Rh Rh Rh Rh Rh Rh Rh Rh Rh Rh Rh Rh Rh Rh Rh Rh Rh Rh Rh Rh Rh Rh Rh Ge", "lowest_form_A": [[9.93, 3.37, 18.46], [12.0, 1.18, 18.49], [2.04, 4.05, 18.47], [14.06, -0.97, 18.46], [4.16, 1.89, 18.52], [4.92, 4.77, 18.52], [-0.01, 6.21, 18.44], [6.21, -0.24, 18.47], [7.03, 2.67, 18.52], [7.85, 5.52, 18.47], [8.24, -2.38, 18.46], [9.1, 0.5, 18.49], [11.13, -1.67, 18.49], [8.7, 2.19, 19.66], [10.74, 0.0, 19.64], [11.54, 2.84, 19.67], [12.8, -2.11, 19.67], [2.91, 0.68, 19.66], [3.64, 3.53, 19.66], [9.51, 5.06, 19.66], [4.99, -1.45, 19.66], [5.87, 1.4, 19.66], [6.59, 4.39, 19.66], [1.61, 5.72, 19.66], [7.88, -0.72, 19.67], [4.5, 6.45, 19.66], [-0.01, 6.21, 21.76], [3.95, -0.75, 21.79], [2.63, 1.65, 21.8], [1.39, 3.95, 21.79], [2.73, 6.26, 21.79], [6.63, -0.76, 21.79], [5.28, 1.58, 21.92], [4.09, 3.95, 21.92], [5.47, 6.21, 21.8], [9.43, -0.79, 21.76], [8.0, 1.46, 21.8], [6.73, 3.8, 21.92], [8.09, 6.13, 21.79], [12.08, -0.73, 21.76], [10.71, 1.54, 21.76], [9.42, 3.81, 21.79], [7.45, 7.11, 12.37], [9.56, 4.93, 12.39], [4.93, -1.42, 12.2], [0.88, 2.85, 12.4], [1.76, 5.77, 12.4], [7.86, -0.67, 12.4], [2.87, 0.71, 12.38], [3.76, 3.6, 12.4], [4.6, 6.46, 12.39], [10.76, 0.0, 12.42], [5.76, 1.44, 12.39], [6.63, 4.26, 12.4], [8.7, 2.12, 12.39], [-1.62, 6.66, 13.5], [0.47, 4.54, 13.55], [1.24, 7.42, 13.5], [2.52, 2.38, 13.58], [3.35, 5.26, 13.6], [9.51, -1.18, 13.57], [4.55, 0.21, 13.53], [5.38, 3.1, 13.61], [6.21, 5.95, 13.59], [12.41, -0.51, 13.55], [7.44, 0.98, 13.59], [8.29, 3.8, 13.58], [10.37, 1.68, 13.57], [7.87, 5.48, 14.76], [9.94, 3.34, 14.78], [0.02, 6.22, 14.72], [12.01, 1.18, 14.79], [2.09, 4.05, 14.78], [2.91, 6.93, 14.77], [3.32, -0.98, 14.73], [4.15, 1.9, 14.78], [4.97, 4.77, 14.79], [11.17, -1.68, 14.78], [6.2, -0.24, 14.74], [7.04, 2.63, 14.79], [9.11, 0.49, 14.79], [9.52, 5.02, 16.01], [11.59, 2.86, 16.02], [1.66, 5.73, 16.01], [2.91, 0.7, 16.02], [3.73, 3.57, 16.04], [4.54, 6.45, 16.03], [4.96, -1.44, 15.99], [5.79, 1.43, 16.04], [6.62, 4.3, 16.04], [12.82, -2.15, 16.01], [7.85, -0.71, 16.02], [8.69, 2.16, 16.03], [10.75, -0.0, 16.03], [8.27, 3.83, 17.28], [10.35, 1.68, 17.26], [0.42, 4.54, 17.27], [12.4, -0.49, 17.26], [2.48, 2.37, 17.28], [3.3, 5.25, 17.28], [9.09, 6.68, 17.26], [4.55, 0.23, 17.28], [5.37, 3.1, 17.31], [6.19, 5.98, 17.28], [6.61, -1.9, 17.27], [7.45, 0.96, 17.28], [9.5, -1.18, 17.27], [-4.06, 8.57, 1.43], [-0.05, 1.55, 1.44], [-1.41, 3.89, 1.45], [-2.72, 6.27, 1.44], [-1.36, 8.58, 1.45], [2.64, 1.57, 1.42], [1.27, 3.87, 1.45], [-0.03, 6.22, 1.48], [1.35, 8.52, 1.44], [5.36, 1.56, 1.41], [3.99, 3.88, 1.41], [2.68, 6.19, 1.45], [4.02, 8.53, 1.43], [8.03, 1.54, 1.42], [6.68, 3.91, 1.41], [5.36, 6.24, 1.42], [-2.73, 7.8, 3.62], [1.28, 0.81, 3.62], [-0.07, 3.12, 3.64], [-1.4, 5.45, 3.62], [-0.04, 7.79, 3.64], [3.99, 0.81, 3.62], [2.64, 3.12, 3.62], [1.3, 5.44, 3.64], [2.65, 7.76, 3.63], [6.68, 0.8, 3.61], [5.33, 3.12, 3.61], [3.99, 5.44, 3.62], [5.33, 7.78, 3.62], [9.34, 0.79, 3.63], [8.0, 3.12, 3.62], [6.67, 5.45, 3.62], [-1.42, 7.02, 5.79], [2.63, 0.02, 5.82], [1.28, 2.34, 5.82], [-0.08, 4.68, 5.81], [1.28, 7.01, 5.82], [5.32, 0.03, 5.82], [3.97, 2.34, 5.82], [2.62, 4.66, 5.82], [3.96, 7.0, 5.82], [7.99, 0.02, 5.83], [6.66, 2.35, 5.81], [5.31, 4.68, 5.82], [6.64, 7.01, 5.81], [10.68, 0.03, 5.82], [9.34, 2.35, 5.82], [7.99, 4.69, 5.8], [-0.09, 6.27, 7.99], [2.64, 1.57, 8.02], [1.25, 3.88, 8.0], [2.58, 6.2, 8.01], [6.65, -0.76, 8.04], [5.34, 1.61, 8.01], [3.96, 3.88, 8.01], [5.28, 6.22, 8.01], [9.33, -0.77, 8.03], [7.98, 1.59, 8.02], [6.63, 3.93, 8.01], [7.95, 6.26, 7.98], [12.0, -0.73, 8.01], [10.66, 1.58, 8.02], [9.3, 3.94, 8.0], [1.15, 5.46, 10.18], [4.05, 0.77, 10.24], [2.56, 3.1, 10.29], [3.88, 5.4, 10.27], [2.61, 7.7, 10.27], [6.7, 0.76, 10.27], [5.3, 3.14, 10.31], [6.6, 5.54, 10.28], [5.31, 7.81, 10.31], [9.33, 0.77, 10.3], [7.96, 3.21, 10.28], [-1.46, 5.61, 10.17], [-2.7, 7.89, 10.2], [1.25, 0.83, 10.31], [-0.18, 3.14, 10.27], [4.03, -0.74, 8.02]], "top_of_the_easiest_route_A": [[9.93, 3.37, 18.46], [12.0, 1.18, 18.49], [2.04, 4.05, 18.47], [14.06, -0.97, 18.46], [4.16, 1.89, 18.52], [4.92, 4.77, 18.52], [-0.01, 6.21, 18.44], [6.21, -0.24, 18.47], [7.03, 2.67, 18.52], [7.85, 5.52, 18.47], [8.24, -2.38, 18.46], [9.1, 0.5, 18.49], [11.13, -1.67, 18.49], [8.7, 2.19, 19.66], [10.74, 0.0, 19.64], [11.54, 2.84, 19.67], [12.8, -2.11, 19.67], [2.91, 0.68, 19.66], [3.64, 3.53, 19.66], [9.51, 5.06, 19.66], [4.99, -1.45, 19.66], [5.87, 1.4, 19.66], [6.59, 4.39, 19.66], [1.61, 5.72, 19.66], [7.88, -0.72, 19.67], [4.5, 6.45, 19.66], [-0.01, 6.21, 21.76], [3.95, -0.75, 21.79], [2.63, 1.65, 21.8], [1.39, 3.95, 21.79], [2.73, 6.26, 21.79], [6.63, -0.76, 21.79], [5.28, 1.58, 21.92], [4.09, 3.95, 21.92], [5.47, 6.21, 21.8], [9.43, -0.79, 21.76], [8.0, 1.46, 21.8], [6.73, 3.8, 21.92], [8.09, 6.13, 21.79], [12.08, -0.73, 21.76], [10.71, 1.54, 21.76], [9.42, 3.81, 21.79], [7.44, 7.11, 12.35], [9.54, 4.92, 12.39], [4.91, -1.46, 12.39], [0.88, 2.86, 12.38], [1.75, 5.77, 12.41], [7.86, -0.68, 12.41], [2.87, 0.72, 12.29], [3.77, 3.6, 12.41], [4.6, 6.47, 12.39], [10.76, -0.0, 12.41], [5.81, 1.47, 12.4], [6.64, 4.26, 12.42], [8.7, 2.12, 12.39], [-1.66, 6.64, 13.54], [0.47, 4.54, 13.55], [1.24, 7.42, 13.54], [2.52, 2.38, 13.57], [3.34, 5.26, 13.6], [9.51, -1.18, 13.57], [4.55, 0.24, 13.49], [5.39, 3.11, 13.62], [6.21, 5.96, 13.59], [12.42, -0.48, 13.52], [7.44, 0.98, 13.61], [8.28, 3.8, 13.59], [10.37, 1.68, 13.56], [7.86, 5.49, 14.77], [9.94, 3.34, 14.78], [0.01, 6.2, 14.75], [12.02, 1.19, 14.77], [2.09, 4.05, 14.77], [2.9, 6.94, 14.78], [3.31, -0.95, 14.74], [4.14, 1.89, 14.76], [4.96, 4.78, 14.79], [11.17, -1.67, 14.78], [6.19, -0.23, 14.76], [7.04, 2.64, 14.8], [9.11, 0.5, 14.8], [9.52, 5.01, 16.02], [11.59, 2.86, 16.02], [1.66, 5.73, 16.01], [2.9, 0.71, 16.02], [3.73, 3.57, 16.04], [4.55, 6.45, 16.03], [4.96, -1.43, 16.01], [5.79, 1.43, 16.04], [6.62, 4.3, 16.05], [12.82, -2.15, 16.02], [7.85, -0.7, 16.02], [8.69, 2.16, 16.04], [10.76, 0.0, 16.02], [8.27, 3.84, 17.29], [10.35, 1.68, 17.26], [0.42, 4.54, 17.27], [12.4, -0.49, 17.26], [2.48, 2.37, 17.28], [3.29, 5.25, 17.29], [9.09, 6.68, 17.27], [4.55, 0.23, 17.28], [5.37, 3.1, 17.31], [6.18, 5.97, 17.28], [6.61, -1.9, 17.27], [7.45, 0.97, 17.28], [9.5, -1.18, 17.27], [-4.06, 8.57, 1.42], [-0.05, 1.55, 1.42], [-1.42, 3.88, 1.45], [-2.72, 6.26, 1.43], [-1.36, 8.58, 1.45], [2.64, 1.57, 1.41], [1.28, 3.87, 1.45], [-0.02, 6.22, 1.49], [1.36, 8.52, 1.44], [5.36, 1.56, 1.41], [3.99, 3.87, 1.41], [2.69, 6.18, 1.45], [4.02, 8.53, 1.43], [8.03, 1.54, 1.41], [6.67, 3.9, 1.41], [5.36, 6.23, 1.41], [-2.73, 7.79, 3.61], [1.28, 0.8, 3.6], [-0.07, 3.12, 3.62], [-1.4, 5.43, 3.61], [-0.03, 7.78, 3.64], [4.0, 0.8, 3.62], [2.64, 3.12, 3.62], [1.31, 5.44, 3.64], [2.66, 7.76, 3.63], [6.68, 0.79, 3.61], [5.33, 3.11, 3.61], [4.0, 5.43, 3.62], [5.34, 7.77, 3.62], [9.35, 0.79, 3.62], [7.99, 3.11, 3.62], [6.67, 5.44, 3.61], [-1.4, 6.98, 5.76], [2.62, 0.03, 5.78], [1.27, 2.35, 5.78], [-0.07, 4.67, 5.8], [1.3, 7.01, 5.81], [5.32, 0.05, 5.87], [3.98, 2.33, 5.82], [2.63, 4.65, 5.82], [3.98, 6.99, 5.82], [8.01, 0.04, 5.82], [6.63, 2.33, 5.84], [5.31, 4.65, 5.83], [6.65, 7.01, 5.8], [10.68, 0.02, 5.81], [9.33, 2.36, 5.81], [7.98, 4.67, 5.8], [-0.05, 6.23, 7.96], [2.52, 1.59, 7.95], [1.26, 3.87, 7.99], [2.63, 6.18, 8.0], [6.73, -0.72, 8.0], [4.0, 3.79, 8.02], [5.3, 6.2, 8.02], [9.34, -0.77, 8.02], [7.96, 1.6, 8.01], [6.62, 3.86, 8.0], [7.95, 6.22, 7.98], [12.01, -0.74, 8.01], [10.63, 1.59, 8.01], [9.3, 3.94, 7.99], [1.23, 5.42, 10.17], [0.05, 7.88, 10.14], [4.72, 0.98, 9.01], [2.66, 3.03, 10.25], [3.94, 5.38, 10.26], [2.74, 7.69, 10.28], [6.87, 0.79, 10.38], [5.37, 3.14, 10.36], [6.65, 5.54, 10.28], [5.41, 7.82, 10.31], [9.42, 0.78, 10.3], [8.01, 3.24, 10.26], [-1.42, 5.66, 10.19], [-2.6, 8.09, 10.27], [1.25, 0.87, 10.28], [-0.14, 3.17, 10.26], [3.88, -0.93, 7.84]]}, "notes_on_the_results": {"doubts": ["For Ge in place of Rh, with one Rh vacancy, at the interface: the host can rebuild around it into a structure that is 0.56 eV lower in r²SCAN, at the relaxations' settings. That was set aside, so its forms here are only metastable, and a route through rebuilt ones might have a lower top."]}, "run_times": ["search for forms and paths on the learned potential PET-MAD, 19 runs (107 to 187 atoms): 2 to 763 s each on 8 vCPUs (AMD EPYC, Intel Xeon).", "search for forms and paths on the learned potential PET-MAD, 2 runs (186 to 188 atoms): 3,676 to 4,277 s each on 16 vCPUs (Intel Xeon).", "force constants on the learned potential PET-MAD, from which DFT's optimiser starts, 17 runs (186 to 187 atoms): 55 to 244 s each on 8 vCPUs (AMD EPYC, Intel Xeon).", "r²SCAN relaxations of forms, paths and saddles in the DFT code, 20 runs (186 to 187 atoms): 13 to 142 s each on one H100.", "r²SCAN single point, with a search for lower electronic states, in the DFT code, 18 runs (107 to 187 atoms): 36 to 114 s each on one H100.", "PBEsol stresses of the perfect crystal, for its lattice, in the DFT code (1 atoms): 6 s on 16 vCPUs (AMD EPYC).", "PBEsol single point, with a search for lower electronic states, in the DFT code, 8 runs (107 to 187 atoms): 22 to 52 s each on one H100.", "RPBE stresses of the perfect crystal, for its lattice, in the DFT code (1 atoms): 5 s on 16 vCPUs (AMD EPYC).", "RPBE single point, with a search for lower electronic states, in the DFT code, 9 runs (107 to 187 atoms): 23 to 75 s each on one H100.", "r²SCAN single point, with a search for lower electronic states, in the DFT code (187 atoms): 116 s on one H200.", "PBEsol single point, with a search for lower electronic states, in the DFT code, 2 runs (108 to 187 atoms): 21 to 75 s each on one H200.", "r²SCAN relaxations of forms, paths and saddles in the DFT code, 4 runs (107 to 108 atoms): 285 to 734 s each on 8 vCPUs (AMD EPYC, AMD EPYC 9755, Intel Xeon).", "RPBE single point, with a search for lower electronic states, in the DFT code (108 atoms): 22 s on one H200."]}